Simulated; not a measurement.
{"formula": "CsBr4", "space_group": "P2_1/c", "property": "band gap", "method": {"name": "HSE06, without phonons or spin–orbit coupling, but for the values that name the coupling", "program": "dft", "known_error": "In our tests on 150 semiconductors to which it gave 1 to 4 eV, HSE06 missed the measured gap by 0.3 eV on average, and was up to about 1 eV too narrow in ionic ones."}, "notes": ["HSE06's band edges were sought on its k-mesh, at points where the ground state's bands lie at or near their edges, and where its own levels pointed to a narrower gap. So a place that symmetry doesn't fix is usually taken from those bands, and is only rough.", "In our tests on 16 gaps under 4 eV, HSE06 with the coupling was 0.2 eV narrower than measured on average, and it can be 1 eV narrower in an ionic crystal.", "Coordinates of k are in the reciprocal axes of the conventional cell."], "structure": {"cell": {"a": 9.317, "b": 8.063, "c": 10.503, "beta": 114.1}, "sites": [["Cs", "4e", 0.2218, 0.1335, 0.3089], ["Br", "4e", 0.0505, 0.6376, 0.9961], ["Br", "4e", 0.1772, 0.5332, 0.4599], ["Br", "4e", 0.3772, 0.7064, 0.3922], ["Br", "4e", 0.4502, 0.1123, 0.6782]], "relaxed_in": "r²SCAN+rVV10", "starting_structure": "a guess, made by putting other elements into another crystal's structure, and relaxing or resizing it with learned potentials"}, "values": {"band_gap_eV": 3.11, "gap_type": "direct", "valence_top_at": "near k = (0, 0.39, 0)", "conduction_bottom_at": "near k = (0, 0.39, 0)", "least_direct_gap_eV": 3.11, "band_gap_with_spin_orbit_eV": 3.03}, "ground_state": {"method": "r²SCAN+rVV10", "program": "dft", "energy_above_hull_meV_per_atom": 0, "band_gap_eV": 2.33, "magnetic_order": "none"}, "notes_on_the_results": {"notes": ["The conduction bands are as low at a point near k = (0.24, 0.39, −0.18), to within 0.01 eV.", "The gap with spin–orbit coupling is HSE06's, less the 0.08 eV that the coupling takes from the gap in r²SCAN on this structure."]}, "run_times": {"this_property": ["HSE06 single point with band energies (20 atoms, 20 k-points, bands at 8 k-points): 25 s on 32 vCPUs (Intel Xeon).", "r²SCAN single point (20 atoms, 16 k-points): 15 s on 4 vCPUs (Intel Xeon).", "r²SCAN single point (20 atoms, 60 k-points): 10 s on 16 vCPUs (Intel Xeon).", "r²SCAN single point with band energies, 3 runs (20 atoms, 16 k-points): from 7 s (bands at 23 k-points) to 30 s (bands at 61 k-points) on 16 vCPUs, summing to 51 s.", "r²SCAN+SOC single point with band energies (20 atoms, 16 k-points, with a search for the band edges over many further k-points): 27 s on 16 vCPUs (Intel Xeon).", "Together these used 38 vCPU-minutes.", "Of these, the runs added for a study of the band edges with spin–orbit coupling (methods run: r²SCAN, r²SCAN+SOC) used 24 vCPU-minutes.", "A calculation may also rest on runs that weren't added for it."]}}